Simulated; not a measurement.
{"series": "Adsorption of N2O on rutile SnO₂(110)", "what_changes": "how the surface is ended", "about": "These values are gathered from the members' own records, and the series may have further members that aren't given here. A pair of members is compared in the methods that have both. The methods disagree on it if two put it in opposite orders, each by more than any stated margin, and it's otherwise too close to tell if one is within that margin. Signs are counted likewise. A percentage is null where the mean size is within the margin. Agreement between methods doesn't show that they're right.", "quantities": [{"quantity": "adsorption energy, in eV", "methods_and_checks": ["Plane-wave PAW DFT, with one adsorbate in a periodic slab's cell. A learned potential proposed the poses, r²SCAN+rVV10 relaxed the best, and the other functionals took its lowest structure, which they relaxed again on metals and left as it was elsewhere, so another form may be lower in them. Each value is for the lowest structure found in which the adsorbate stays whole, counted from the clean slab and the free adsorbate, and is negative for binding. A member that reacted in every start, or in effect in its lowest structure, is missing. Reactions weren't searched for and no barrier was calculated, so a member with no remark on a lower product may be only metastable too. Members can also differ in their cell, as each one's coverage shows, and unlike surfaces in their slab's thickness and in how fully they're ended."], "members": [{"member": "bare rutile SnO₂(110)", "note": "0.8 per nm²; N bonded to the surface's Sn at 2.44 Å", "r²SCAN+rVV10": -0.65, "rev-vdW-DF2": -0.48, "RPBE-D3": -0.37, "HSE06-D3": -0.59, "ωB97M-V": -0.63}, {"member": "fluorinated rutile SnO₂(110), with 4.7 terminal F and 4.7 bridging F per nm²", "note": "0.8 per nm²; no bond to the surface; its class is unchecked against measurements", "r²SCAN+rVV10": -0.3, "rev-vdW-DF2": -0.21, "RPBE-D3": -0.19, "HSE06-D3": -0.26, "ωB97M-V": -0.28}, {"member": "hydroxylated rutile SnO₂(110), with 4.7 terminal OH and 4.7 bridging OH per nm²", "note": "0.8 per nm²; no bond to the surface; its class is unchecked against measurements", "r²SCAN+rVV10": -0.29, "rev-vdW-DF2": -0.22, "RPBE-D3": -0.22, "HSE06-D3": -0.27, "ωB97M-V": -0.3}], "agreement": {"margin": 0.05, "all methods": {"on_each_member's_sign": {"agree": 3, "disagree": 0}, "on_each_pair's_order": {"agree": 2, "disagree": 0, "too_close_to_tell": 1}}, "rev-vdW-DF2 against r²SCAN+rVV10": {"on_each_member's_sign": {"agree": 3, "disagree": 0}, "on_each_pair's_order": {"agree": 2, "disagree": 0, "too_close_to_tell": 1}, "mean_difference": 0.11, "mean_absolute_difference_as_percent_of_the_mean_size": 26.6, "mean_absolute_difference_in_changes_between_members_as_percent_of_their_mean_size": 27.8}, "RPBE-D3 against r²SCAN+rVV10": {"on_each_member's_sign": {"agree": 3, "disagree": 0}, "on_each_pair's_order": {"agree": 2, "disagree": 0, "too_close_to_tell": 1}, "mean_difference": 0.153, "mean_absolute_difference_as_percent_of_the_mean_size": 37.1, "mean_absolute_difference_in_changes_between_members_as_percent_of_their_mean_size": 58.3}, "HSE06-D3 against r²SCAN+rVV10": {"on_each_member's_sign": {"agree": 3, "disagree": 0}, "on_each_pair's_order": {"agree": 2, "disagree": 0, "too_close_to_tell": 1}, "mean_difference": 0.04, "mean_absolute_difference_as_percent_of_the_mean_size": 9.7, "mean_absolute_difference_in_changes_between_members_as_percent_of_their_mean_size": 11.1}, "ωB97M-V against r²SCAN+rVV10": {"on_each_member's_sign": {"agree": 3, "disagree": 0}, "on_each_pair's_order": {"agree": 2, "disagree": 0, "too_close_to_tell": 1}, "mean_difference": 0.01, "mean_absolute_difference_as_percent_of_the_mean_size": 4.0, "mean_absolute_difference_in_changes_between_members_as_percent_of_their_mean_size": 8.3}}}]}